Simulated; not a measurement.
{"material": "P2₁/c Ca₃WO₆(001) on I4₁/amd GdVO₄(110)", "family": "junctions of semiconductors and insulators", "design": {"substrate": "GdVO4", "film": "Ca3WO6", "fit": 1}, "method": "One abrupt interface between two stoichiometric slabs in vacuum, at 0 K, with the film strained to the substrate. Indices are on the axes of each space group's standard setting. Each crystal was relaxed beforehand in r²SCAN+rVV10 in VASP. The learned potential PET-MAD ranked its faces and endings, and with D3 chose the arrangement, and but for magnetic metals and some other magnets set the film's thinning and inner displacements and each slab's far face, which DFT holds as they are. r²SCAN+rVV10 in our DFT code (PAW, 480 eV, dipole correction) relaxed up to 6 Å on each side of the interface, and the same atoms of each slab alone, for up to three pairs of endings. The values are those of the pair with the highest work of separation less the cost of its two cuts, which is the potential's less what the bare slabs gain in DFT. Band edges are those of the unstrained bulk crystals in HSE06, plus any spin–orbit shift from r²SCAN in VASP, lined up by the atoms' potentials in each slab's middle, and followed to the interface along any field there.", "check_against_measurements": {"summary": "The valence offsets were compared with published measurements on 103 pairs, whatever face was measured, and the conduction offsets on 40, many of them derived from measured gaps. They were 0.91 and 0.93 eV off (root mean square). Half of the valence offsets were within 0.38 eV, but 19 missed by over 1 eV, and the worst by 3.9 eV. Sorted afterwards, those with a face that is said to be made neutral by a partly filled plane, or with a warning of a field, did no better than predicting no change, and those with a gap of over 6 eV were about 1.2 eV off. The work and the dipole are unchecked. About a fifth of the library was added after this comparison: most of its magnets, ordered alloys and semimetals, every crystal of over 24 atoms, and those with Pr, Nd or a noble gas.", "properties": {"valence offset": {"bar": "missed, with a mean error in a change of 0.92 eV, against a bar of 0.35 and 1.76 for predicting no change", "least_change_taken_as_resolved": "0.95 eV"}, "conduction offset": {"bar": "missed, with a mean error in a change of 0.70 eV, against a bar of 0.35 and 1.42 for predicting no change", "least_change_taken_as_resolved": "0.95 eV"}}}, "known_limit": "Where our DFT code holds a lanthanide's 4f shell in the core, it uses pslibrary's PAW files with an added f projector. That projector was set by agreement with VASP, so a repeat in VASP isn't wholly independent.", "warnings": ["The 4f electrons of Gd are held in the core, as for a trivalent atom, by pslibrary's PAW files with an added f projector that was set by agreement with VASP.", "Nothing tests how far the two crystals would react in time, or whether this interface could be grown. Other faces, endings or oxygen contents can give very different values."], "caution": "Some of these results are doubtful; see the notes after them.", "substrate": {"formula": "GdVO4", "space_group": "I4_1/amd", "lattice_lengths_A": [7.159, 7.159, 6.317], "face": "(110)", "cells_in_the_ending": 1, "outer_planes_before_relaxing": "O₂, GdV at 0.9 Å, O₂ at 1.9 Å, O₂ at 2.5 Å", "on_the_relaxed_bare_face": "each element's outermost atom lies at a depth of 0.0 Å for O, 0.9 Å for V and 1.1 Å for Gd", "hse06_gap_eV": 4.46, "r2scan_rvv10_gap_without_spin_orbit_coupling_eV": 3.31, "spin_orbit_coupling_included": true, "bare_ionisation_energy_eV": 8.73, "bare_electron_affinity_eV": 4.27}, "film": {"formula": "Ca3WO6", "space_group": "P2_1/c", "lattice_lengths_A": [5.518, 5.811, 9.664], "face": "(001)", "cells_in_the_ending": 1, "outer_planes_before_relaxing": "Ca₂O, O at 0.4 Å, O₂ at 1.7 Å, CaW at 2.2 Å", "on_the_relaxed_bare_face": "each element's outermost atom lies at a depth of 0.0 Å for O, 0.3 Å for Ca and 2.1 Å for W", "note": "The lattice lengths are the unstrained crystal's, and the bare levels the strained film's.", "hse06_gap_eV": 4.62, "r2scan_rvv10_gap_without_spin_orbit_coupling_eV": 3.63, "spin_orbit_coupling_included": true, "bare_ionisation_energy_eV": 6.11, "bare_electron_affinity_eV": 1.49}, "fit": "2 cells of Ca₃WO₆(001) on 2 of GdVO₄(110), with [010] along [1-1-1], in 64.0 Å² and 196 atoms; the film is strained by +4.2% and −4.3% in the plane and +0.3% along its normal", "values": {"valence_offset_eV": 1.05, "conduction_offset_eV": 1.21, "work_of_separation_J_per_m2": 1.12, "shortest_distance_across_A": 2.12, "interface_dipole_eV": -1.57, "alignment": "staggered (type II), with the lower conduction edge in GdVO₄ and the higher valence edge in Ca₃WO₆"}, "standard_errors": {}, "definitions": {"valence_offset_eV": "The film's valence edge less the substrate's.", "conduction_offset_eV": "The film's conduction edge less the substrate's.", "work_of_separation_J_per_m2": "The energy to part the interface into two relaxed slabs, with the film still strained.", "shortest_distance_across_A": "The shortest distance between an atom of the substrate and one of the film.", "interface_dipole_eV": "How far joining raises the film's levels against the substrate's, from where a common vacuum level puts them."}, "search": ["the learned potential PET-MAD, with D3's dispersion, relaxed 32 placings of 2 pairs of endings, and has a work of separation of 1.23 J/m² for this one", "GdVO₄ ends, before relaxing and in one cell of its face, in O₂, GdV at 0.9 Å, O₂ at 1.9 Å, O₂ at 2.5 Å", "Ca₃WO₆ ends, before relaxing and in one cell of its face, in Ca₂O, O at 0.4 Å, O₂ at 1.7 Å, CaW at 2.2 Å", "the potential has no spin, and was given Y in place of Gd"], "other_endings": ["in the same DFT with Ca₃WO₆ ending in O₂, CaW at 0.6 Å, O₂ at 1.1 Å, Ca₂O at 2.5 Å, which ranks 0.14 J/m² behind: valence offset +1.37 eV, conduction offset +1.53 eV, dipole −0.15 eV and work of separation 1.01 J/m², with a bare ionisation energy of 7.20 eV for Ca₃WO₆ and W–O nearest across (its joined cell's furthest atom, of O, moved 1.19 Å)"], "bonding": "shortest distance across 2.12 Å (O–Gd, the film's atom first); contacts within 1.17 times their covalent radii and 0.7 Å of both atoms' shortest: O–Gd 3.1 per nm² at 2.12–2.27 Å, Ca–O 7.8 per nm² at 2.17–2.68 Å", "structure": {"cell_A": [[5.967, 0.0, 0.0], [0.721, 10.718, 0.0], [0.0, 0.0, 53.76]], "symbols": "O O Gd V O O O O Gd V O O O O Gd V O O O O Gd V O O O O Gd V O O O O Gd V O O O O Gd V O O O O Gd V O O O O Gd V O O O O Gd V O O O O Gd V O O O O Gd V O O O O Gd V O O O O Gd V O O O O Gd V O O O O Gd V O O O O Ca W O O O Ca Ca O O O Ca W O O O Ca Ca O O O Ca W O O O Ca Ca O O O Ca W O O O Ca Ca O O O Ca W O O O Ca Ca O O O Ca W O O O Ca Ca O O O Ca W O O O Ca Ca O O O Ca W O O O Ca Ca O O O Ca W O O O Ca Ca O O O Ca W O O O Ca Ca O", "substrate_atoms": 96, "positions_from_the_learned_potential_A": [[4.64, 1.23, 6.91], [4.68, 4.13, 6.9], [2.98, 0.0, 8.0], [4.65, 2.68, 7.77], [3.22, 2.31, 8.72], [6.08, 3.05, 8.73], [1.38, 0.43, 9.47], [1.96, 4.94, 9.47], [1.67, 2.68, 10.33], [5.97, 0.0, 10.38], [5.77, 1.41, 11.3], [3.54, 3.94, 11.3], [0.55, 3.94, 11.93], [2.79, 1.42, 11.93], [4.66, 2.68, 12.86], [2.98, -0.0, 12.86], [4.96, 4.93, 13.79], [4.35, 0.43, 13.79], [3.04, 3.11, 14.46], [0.3, 2.25, 14.46], [0.0, 0.0, 15.39], [1.67, 2.68, 15.39], [1.46, 4.1, 16.32], [1.88, 1.26, 16.32], [4.87, 1.26, 16.99], [4.44, 4.1, 16.99], [2.98, -0.0, 17.92], [4.66, 2.68, 17.92], [3.29, 2.25, 18.85], [6.02, 3.11, 18.85], [1.37, 0.43, 19.52], [1.98, 4.93, 19.52], [1.67, 2.68, 20.45], [0.0, -0.0, 20.45], [5.76, 1.4, 21.41], [3.55, 3.95, 21.41], [0.55, 3.87, 22.14], [2.76, 1.47, 22.04], [4.65, 2.72, 23.02], [3.01, 0.03, 22.91], [4.95, 4.94, 23.95], [4.35, 0.55, 23.85], [3.17, 3.19, 24.72], [0.54, 1.97, 25.02], [0.75, 10.53, 25.24], [1.95, 2.65, 25.8], [1.47, 4.13, 26.47], [2.72, 1.89, 27.13], [2.02, 6.59, 6.91], [2.06, 9.49, 6.9], [6.32, 5.36, 8.0], [2.03, 8.04, 7.77], [0.59, 7.67, 8.72], [3.46, 8.41, 8.73], [4.72, 5.78, 9.47], [5.3, 10.3, 9.47], [5.02, 8.04, 10.33], [3.34, 5.36, 10.38], [3.15, 6.77, 11.3], [0.92, 9.3, 11.3], [3.9, 9.3, 11.93], [6.13, 6.78, 11.93], [2.03, 8.04, 12.86], [6.33, 5.36, 12.86], [2.34, 10.28, 13.79], [1.73, 5.79, 13.79], [6.38, 8.47, 14.46], [3.65, 7.6, 14.46], [3.34, 5.36, 15.39], [5.02, 8.04, 15.39], [4.8, 9.46, 16.32], [5.23, 6.62, 16.32], [2.24, 6.62, 16.99], [1.82, 9.46, 16.99], [6.33, 5.36, 17.92], [2.03, 8.04, 17.92], [0.66, 7.6, 18.85], [3.4, 8.47, 18.85], [4.71, 5.79, 19.52], [5.32, 10.28, 19.52], [5.02, 8.04, 20.45], [3.34, 5.36, 20.45], [3.16, 6.8, 21.34], [0.92, 9.28, 21.35], [3.97, 9.34, 21.98], [6.11, 6.73, 22.01], [2.01, 8.0, 22.83], [6.3, 5.34, 23.0], [2.4, 10.22, 23.82], [1.69, 5.79, 23.91], [6.44, 8.38, 24.44], [3.51, 7.55, 24.42], [3.13, 5.52, 25.62], [4.94, 8.03, 25.22], [4.64, 9.47, 26.0], [5.0, 6.74, 26.32], [4.29, 10.12, 46.86], [0.81, 10.72, 46.0], [2.16, 1.13, 46.1], [5.51, 9.42, 45.74], [3.92, 2.53, 45.41], [0.6, 2.81, 45.58], [5.06, 10.04, 44.07], [5.42, 1.36, 44.05], [2.78, 9.06, 43.98], [1.73, 0.65, 43.82], [3.61, 2.09, 42.47], [0.97, 2.8, 42.47], [5.44, 9.25, 41.93], [1.96, 1.21, 42.0], [3.55, 10.32, 41.58], [0.25, 0.38, 41.44], [2.28, 1.82, 40.18], [2.08, 9.39, 40.05], [4.53, 1.14, 39.93], [5.43, 3.26, 39.79], [3.9, 10.15, 38.62], [5.87, 0.04, 38.36], [1.93, 1.19, 37.99], [5.45, 9.23, 37.99], [3.96, 2.35, 37.62], [0.68, 2.95, 37.36], [5.12, 9.85, 36.19], [5.29, 1.24, 36.05], [2.5, 3.73, 35.93], [1.58, 0.58, 35.8], [3.61, 2.01, 34.54], [1.03, 2.79, 34.4], [5.45, 9.21, 34.0], [1.93, 1.17, 34.0], [3.55, 10.27, 33.59], [0.24, 0.33, 33.45], [2.24, 1.74, 32.21], [2.05, 9.38, 32.11], [4.46, 1.08, 31.92], [5.42, 3.27, 31.8], [3.89, 10.02, 30.93], [6.56, 10.63, 30.31], [1.99, 0.69, 29.46], [5.37, 9.14, 30.05], [3.89, 2.21, 29.76], [0.57, 2.56, 29.28], [4.51, 9.96, 28.56], [5.02, 1.06, 28.11], [2.39, 3.87, 28.57], [1.44, 10.48, 27.22], [3.93, 4.76, 46.86], [0.45, 5.36, 46.0], [2.52, 6.49, 46.1], [5.15, 4.06, 45.74], [4.28, 7.89, 45.41], [0.96, 8.17, 45.58], [4.7, 4.68, 44.07], [5.78, 6.72, 44.05], [2.42, 3.71, 43.98], [2.09, 6.01, 43.82], [3.97, 7.45, 42.47], [1.33, 8.15, 42.47], [5.08, 3.89, 41.93], [2.32, 6.57, 42.0], [3.19, 4.96, 41.58], [0.61, 5.74, 41.44], [2.64, 7.17, 40.18], [1.72, 4.03, 40.05], [4.89, 6.5, 39.93], [5.79, 8.61, 39.79], [3.54, 4.79, 38.62], [6.23, 5.4, 38.36], [2.29, 6.55, 37.99], [5.09, 3.87, 37.99], [4.32, 7.71, 37.62], [1.04, 8.31, 37.36], [4.76, 4.49, 36.19], [5.66, 6.6, 36.05], [2.86, 9.09, 35.93], [1.94, 5.94, 35.8], [3.98, 7.37, 34.54], [1.39, 8.15, 34.4], [5.09, 3.85, 34.0], [2.29, 6.53, 34.0], [3.19, 4.92, 33.59], [0.6, 5.69, 33.45], [2.65, 7.12, 32.2], [1.76, 3.93, 32.07], [4.92, 6.37, 31.88], [5.8, 8.49, 31.82], [3.56, 4.74, 30.56], [0.52, 5.11, 30.18], [2.4, 6.64, 30.0], [5.12, 3.66, 29.95], [4.45, 7.5, 29.67], [0.96, 8.27, 29.25], [4.69, 4.32, 28.24], [5.95, 6.33, 28.23], [2.79, 8.69, 27.63], [2.33, 6.35, 27.57]], "relaxed_positions_A": [[4.64, 1.23, 6.91], [4.68, 4.13, 6.9], [2.98, 0.0, 8.0], [4.65, 2.68, 7.77], [3.22, 2.31, 8.72], [6.08, 3.05, 8.73], [1.38, 0.43, 9.47], [1.96, 4.94, 9.47], [1.67, 2.68, 10.33], [5.97, 0.0, 10.38], [5.77, 1.41, 11.3], [3.54, 3.94, 11.3], [0.55, 3.94, 11.93], [2.79, 1.42, 11.93], [4.66, 2.68, 12.86], [2.98, 0.0, 12.86], [4.96, 4.93, 13.79], [4.35, 0.43, 13.79], [3.04, 3.11, 14.46], [0.3, 2.25, 14.46], [0.0, 0.0, 15.39], [1.67, 2.68, 15.39], [1.46, 4.1, 16.32], [1.88, 1.26, 16.32], [4.87, 1.26, 16.99], [4.44, 4.1, 16.99], [2.98, 0.0, 17.92], [4.66, 2.68, 17.92], [3.29, 2.25, 18.85], [6.02, 3.11, 18.85], [1.37, 0.43, 19.52], [1.98, 4.93, 19.52], [1.67, 2.68, 20.45], [0.0, 0.0, 20.45], [5.75, 1.39, 21.41], [3.56, 3.96, 21.41], [0.56, 3.87, 22.15], [2.76, 1.46, 22.06], [4.67, 2.73, 23.1], [3.0, 0.03, 22.94], [4.97, 4.96, 23.98], [4.32, 0.54, 23.9], [3.15, 3.22, 24.77], [0.5, 2.01, 25.03], [0.74, 10.54, 25.32], [1.92, 2.67, 25.84], [1.44, 4.13, 26.54], [2.7, 1.9, 27.14], [2.02, 6.59, 6.91], [2.06, 9.49, 6.9], [6.32, 5.36, 8.0], [2.03, 8.04, 7.77], [0.59, 7.67, 8.72], [3.46, 8.41, 8.73], [4.72, 5.78, 9.47], [5.3, 10.3, 9.47], [5.02, 8.04, 10.33], [3.34, 5.36, 10.38], [3.15, 6.77, 11.3], [0.92, 9.3, 11.3], [3.9, 9.3, 11.93], [6.13, 6.78, 11.93], [2.03, 8.04, 12.86], [6.33, 5.36, 12.86], [2.34, 10.28, 13.79], [1.73, 5.79, 13.79], [6.38, 8.47, 14.46], [3.65, 7.6, 14.46], [3.34, 5.36, 15.39], [5.02, 8.04, 15.39], [4.8, 9.46, 16.32], [5.23, 6.62, 16.32], [2.24, 6.62, 16.99], [1.82, 9.46, 16.99], [6.33, 5.36, 17.92], [2.03, 8.04, 17.92], [0.66, 7.6, 18.85], [3.4, 8.47, 18.85], [4.71, 5.79, 19.52], [5.32, 10.28, 19.52], [5.02, 8.04, 20.45], [3.34, 5.36, 20.45], [3.15, 6.79, 21.34], [0.93, 9.29, 21.35], [3.97, 9.34, 22.02], [6.11, 6.73, 22.02], [2.02, 8.0, 22.87], [6.31, 5.34, 23.02], [2.38, 10.22, 23.86], [1.7, 5.79, 23.94], [6.4, 8.39, 24.47], [3.49, 7.56, 24.5], [3.14, 5.52, 25.71], [4.93, 8.04, 25.3], [4.64, 9.46, 26.11], [5.03, 6.73, 26.37], [4.27, 10.11, 46.94], [0.8, 10.71, 46.07], [2.14, 1.12, 46.18], [5.49, 9.41, 45.81], [3.9, 2.52, 45.49], [0.59, 2.8, 45.66], [5.04, 10.03, 44.15], [5.4, 1.35, 44.13], [2.76, 9.05, 44.05], [1.71, 0.64, 43.89], [3.59, 2.08, 42.54], [0.95, 2.78, 42.55], [5.42, 9.24, 42.01], [1.94, 1.2, 42.08], [3.53, 10.31, 41.66], [0.23, 0.37, 41.52], [2.26, 1.81, 40.26], [2.06, 9.38, 40.13], [4.51, 1.13, 40.0], [5.41, 3.25, 39.87], [3.88, 10.14, 38.7], [5.85, 0.03, 38.44], [1.91, 1.18, 38.07], [5.44, 9.22, 38.07], [3.94, 2.34, 37.7], [0.66, 2.94, 37.44], [5.1, 9.84, 36.27], [5.28, 1.23, 36.13], [2.48, 3.72, 36.01], [1.57, 0.57, 35.88], [3.6, 2.0, 34.62], [1.02, 2.78, 34.47], [5.43, 9.2, 34.07], [1.91, 1.16, 34.07], [3.53, 10.26, 33.67], [0.23, 0.32, 33.53], [2.22, 1.73, 32.27], [2.03, 9.35, 32.23], [4.46, 1.1, 32.02], [5.41, 3.27, 31.86], [3.87, 10.01, 31.05], [6.52, 10.65, 30.4], [1.98, 0.73, 29.66], [5.34, 9.16, 30.14], [3.86, 2.23, 29.83], [0.54, 2.57, 29.35], [4.48, 10.0, 28.67], [5.01, 1.06, 28.22], [2.36, 3.86, 28.64], [1.43, 10.5, 27.32], [3.91, 4.75, 46.94], [0.44, 5.35, 46.07], [2.5, 6.48, 46.18], [5.13, 4.05, 45.81], [4.26, 7.88, 45.49], [0.95, 8.16, 45.66], [4.68, 4.67, 44.15], [5.77, 6.71, 44.13], [2.4, 3.7, 44.05], [2.07, 6.0, 43.89], [3.96, 7.44, 42.54], [1.31, 8.14, 42.55], [5.06, 3.88, 42.01], [2.3, 6.56, 42.08], [3.17, 4.95, 41.66], [0.59, 5.73, 41.52], [2.62, 7.16, 40.26], [1.7, 4.02, 40.13], [4.88, 6.49, 40.0], [5.77, 8.6, 39.87], [3.52, 4.78, 38.7], [6.21, 5.39, 38.44], [2.27, 6.54, 38.07], [5.08, 3.86, 38.07], [4.3, 7.7, 37.7], [1.02, 8.3, 37.44], [4.74, 4.48, 36.27], [5.64, 6.59, 36.13], [2.84, 9.08, 36.01], [1.93, 5.93, 35.88], [3.96, 7.36, 34.62], [1.38, 8.14, 34.47], [5.07, 3.84, 34.07], [2.27, 6.52, 34.07], [3.17, 4.91, 33.67], [0.59, 5.68, 33.53], [2.64, 7.12, 32.27], [1.74, 3.92, 32.17], [4.9, 6.38, 31.99], [5.79, 8.47, 31.89], [3.56, 4.75, 30.64], [0.5, 5.12, 30.24], [2.38, 6.65, 30.09], [5.1, 3.69, 30.02], [4.42, 7.53, 29.71], [0.95, 8.28, 29.34], [4.66, 4.33, 28.3], [5.93, 6.36, 28.31], [2.77, 8.72, 27.77], [2.32, 6.37, 27.66]], "largest_force_eV_per_A": 0.034}, "notes_on_the_results": {"warnings": ["The joined cell has rearranged, moving an atom of O in GdVO₄ by 1.3 Å and an atom of O in Ca₃WO₆ by 1.3 Å, and another search could end elsewhere."]}, "run_times": ["structure search with the learned potential PET-MAD and D3 (196 atoms): 567 s on 16 vCPUs (AMD EPYC).", "r²SCAN+rVV10 potentials and edges of a bulk crystal in our DFT code (12 atoms): 6 s on 16 vCPUs (AMD EPYC).", "HSE06 band edges of a bulk crystal in our DFT code (12 atoms): 31 s on 16 vCPUs (AMD EPYC).", "r²SCAN+rVV10 potentials and edges of a bulk crystal in our DFT code (20 atoms): 10 s on 16 vCPUs (Intel Xeon).", "HSE06 band edges of a bulk crystal in our DFT code (20 atoms): 14 s on 60 vCPUs (Intel Xeon).", "r²SCAN+rVV10 relaxation of a slab in our DFT code, 6 runs (96 to 196 atoms): 614 to 11,605 s each on 16 vCPUs (Intel Xeon).", "r²SCAN+rVV10 single point of a slab in our DFT code, 3 runs (96 to 196 atoms): 142 to 3,118 s each on 16 vCPUs (Intel Xeon).", "r²SCAN+rVV10 relaxation of a slab in our DFT code, 2 runs (100 atoms): 146 to 150 s each on 16 vCPUs (Intel Xeon).", "r²SCAN+rVV10 single point of a slab in our DFT code, 2 runs (100 atoms): 72 to 74 s each on 16 vCPUs (Intel Xeon)."]}